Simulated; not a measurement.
{"formula": "PtAl4B", "space_group": "I4_1/amd", "property": "Bader charges", "method": {"name": "r²SCAN, with Bader's analysis of the density", "program": "our DFT code", "known_error": "In our tests on over 100 crystals, our DFT code's and VASP's mean charges of an element differed by 0.01 e in the median, and by about 0.3 e at most, in perchlorates, where our DFT code's match a calculation with all the electrons."}, "notes": ["A Bader charge is not an oxidation state: in a salt it's usually smaller, and in an alloy it also counts how the atoms share the space.", "Our own script averages the atoms' charges, and gives any maximum of the density on a bond between two like atoms of a non-metal or metalloid to those atoms.", "Electrons between the atoms, as in an electride, count as an atom's unless the density has a maximum there.", "The values leave out spin–orbit coupling."], "values": {"mean_charges_e": {"Pt": -4.67, "Al": 1.99, "B": -3.27}, "mean_basin_volumes_Å3": {"Pt": 39.1, "Al": 6.6, "B": 25.4}}, "structure": {"origin_choice": 2, "cell": {"a": 5.676, "c": 11.27}, "sites": [["Pt", "4a", 0, 0.75, 0.125], ["Al", "16f", 0.2633, 0, 0], ["B", "4b", 0, 0.25, 0.375]], "relaxed_in": "r²SCAN", "starting_structure": "a guess, made by putting other elements into another crystal's structure, and relaxing or resizing it with learned potentials"}, "ground_state": {"method": "r²SCAN", "program": "our DFT code", "energy_above_hull_meV_per_atom": 19, "magnetic_order": "none"}, "run_times": {"this_property": ["Our DFT code, r²SCAN single point with Bader charges (12 atoms, 600 k-points): 23 s on 4 vCPUs (AMD EPYC)."]}}